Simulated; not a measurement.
{"formula": "Fr2AgCl7", "space_group": "I4/mmm", "property": "orbital make-up of the electronic states", "method": {"name": "r²SCAN+rVV10, with Löwdin's projections of the states", "program": "our DFT code", "known_error": "In our tests on 61 crystals, our DFT code and VASP agreed within 0.05 eV on a centre and 1 point on a share nine times in ten, but another choice of orbitals often changes a share by 10 to 60% of itself, and typically moves a centre by 0.1 eV, or by 0.3 for an early metal's d and 0.7 for a metal's p."}, "notes": ["Our DFT code projects the states on free atoms' orbitals, made orthogonal by Löwdin's method, and our own script averages over energy, so counts and shares are approximate.", "A shell's centre is the mean energy of the middle 80% of its filled states, over all its element's atoms, and its marks are the means around their 10% and 90% points. Its count includes its share of the bonds, so a formally empty shell has one too.", "Energies are from the valence-band top, and states are counted down to −12 eV, or −17 for Cl 3p. A shell may have gaps between its marks, so its centre is a mean and needn't be a level. Weight in a distant band can pull a mark far out, and the centre too.", "The shares of the highest filled and the lowest empty state are means over any states that are degenerate with them. Those within 0.3 eV can differ, since a flatter band nearby can outweigh that state.", "The rest of the states lies in shells that aren't named, such as most elements' outer s, or in no orbital, as between the atoms. Most metals' empty p shells aren't projected on, so their neighbours' counts and shares take in part of that weight.", "The values leave out spin–orbit coupling.", "The remaining notes are on the crystal's structure and ground state.", "Nearly all the compounds of Fr from which the hull is built are copies of like elements' compounds, so a missing competing phase is likelier than usual.", "DFT overbinds the Cl₃⁻ ion. In our test of the free ion, Cl⁻ and Cl₂ bind by 1.07 eV in CCSD(T), but by 1.50 in r²SCAN and 1.29 in HSE06. So a crystal that holds it can seem more stable than it is, by about that difference for each ion. In our tests on three salts of Br₃⁻ and I₃⁻, which are measured from the solid halogens, r²SCAN and HSE06 differed by under 0.1 eV, against 0.6 to 0.7 for those of F₃⁻.", "r²SCAN+rVV10 puts Cu's and Ag's filled d levels too high, so such a compound's gap is typically 1 to 2 eV too narrow, and can close."], "values": {"filled_shells": {"Ag 4d": {"electrons_per_atom": 9.3, "centre_eV": -3.95, "lower_mark_eV": -5.2, "upper_mark_eV": -1.5}, "Cl 3p": {"electrons_per_atom": 5.4, "centre_eV": -1.6, "lower_mark_eV": -4.4, "upper_mark_eV": -0.3}}, "shares_within_0.3_eV_of_the_valence_band_top_percent": {"Cl 3p": 95, "Ag 4d": 2, "the rest": 3}, "shares_within_0.3_eV_of_the_conduction_band_bottom_percent": {"Cl 3p": 72, "Ag 4d": 25, "the rest": 2}, "shares_of_the_highest_filled_state_percent": {"Cl 3p": 98, "the rest": 2}, "shares_of_the_lowest_empty_state_percent": {"Cl 3p": 69, "Ag 4d": 28, "the rest": 3}}, "structure": {"cell": {"a": 7.634, "c": 10.447}, "sites": [["Fr", "4d", 0, 0.5, 0.25], ["Ag", "2a", 0, 0, 0], ["Cl", "2b", 0, 0, 0.5], ["Cl", "4e", 0, 0, 0.2809], ["Cl", "8h", 0.2155, 0.2155, 0]], "relaxed_in": "r²SCAN+rVV10", "starting_structure": "a guess, made by putting other elements into another crystal's structure, with its cell estimated from like compounds, by learned potentials and a fit to DFT's volumes"}, "ground_state": {"method": "r²SCAN+rVV10", "program": "our DFT code", "energy_above_hull_meV_per_atom": 6, "magnetic_order": "none"}, "notes_on_the_results": {"notes": ["The remaining notes are on the crystal's structure and ground state.", "The crystal's relaxation began in space group C2/m with 10 atoms in the primitive cell, and ended within 0.03 Å of the higher symmetry of space group I4/mmm."]}, "run_times": {"this_property": ["Our DFT code, r²SCAN+rVV10 single point with density of states (10 atoms, 5×5×5 k-mesh, 11×11×11 k-mesh for the density of states): 89 s on 16 vCPUs (Intel Xeon)."]}}